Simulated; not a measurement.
{"series": "Ordered monolayers: R = 12,12,12-trifluorododecyl; hydroxylated α-Al₂O₃(0001), with 15.3 bridging OH per nm²; 3.41 molecules per nm²", "what_changes": "the head", "about": "These values are gathered from the members' own records, and the series may have further members that aren't given here. A pair of members is compared in the methods that have both. The methods disagree on it if two put it in opposite orders, each by more than any stated margin, and it's otherwise too close to tell if one is within that margin. Signs are counted likewise. A percentage is null where the mean size is within the margin. Agreement between methods doesn't show that they're right.", "quantities": [{"quantity": "the energy of the equation, per molecule, in eV", "methods_and_checks": ["Plane-wave PAW DFT in VASP 6.6.1, at 0 K with no vibrations. rev-vdW-DF2 relaxed the structures, and r²SCAN+rVV10, optB88-vdW and BEEF-vdW are single points on those. These calculations missed our marks against measured monolayers, as their changes of work function are off by 69 to 87%, mostly too negative, and their energies are unchecked. A second, harder search of 55 random layers found a packing over 0.1 eV lower for 3 of them, by up to 0.3 eV (16%). It moved their changes of work function, which depend strongly on the packing, by about 0.14 eV (12%) on average, and by up to 1.6 eV."], "members": [{"member": "O–H* + R–Si(OH)₃ → O–Si(OH)₂R* + H₂O", "rev-vdW-DF2": -1.4, "r²SCAN+rVV10": -1.45, "optB88-vdW": -1.91, "BEEF-vdW": -0.78}, {"member": "O–H* + R–SiMe₂(NMe₂) → O–SiMe₂R* + HNMe₂", "note": "This layer is overcrowded: in rev-vdW-DF2 that of 2.56 per nm², at -1.13 eV a molecule, is lower even per area.", "rev-vdW-DF2": -0.22, "r²SCAN+rVV10": -0.31, "optB88-vdW": -0.74, "BEEF-vdW": 0.37}], "agreement": {"margin": 0.1, "all methods": {"on_each_member's_sign": {"agree": 1, "disagree": 1}, "on_each_pair's_order": {"agree": 1, "disagree": 0}}, "r²SCAN+rVV10 against rev-vdW-DF2": {"on_each_member's_sign": {"agree": 2, "disagree": 0}, "on_each_pair's_order": {"agree": 1, "disagree": 0}, "mean_difference": -0.07, "mean_absolute_difference_as_percent_of_the_mean_size": 8.6, "mean_absolute_difference_in_changes_between_members_as_percent_of_their_mean_size": 3.4}, "optB88-vdW against rev-vdW-DF2": {"on_each_member's_sign": {"agree": 2, "disagree": 0}, "on_each_pair's_order": {"agree": 1, "disagree": 0}, "mean_difference": -0.515, "mean_absolute_difference_as_percent_of_the_mean_size": 63.6, "mean_absolute_difference_in_changes_between_members_as_percent_of_their_mean_size": 0.8}, "BEEF-vdW against rev-vdW-DF2": {"on_each_member's_sign": {"agree": 1, "disagree": 1}, "on_each_pair's_order": {"agree": 1, "disagree": 0}, "mean_difference": 0.605, "mean_absolute_difference_as_percent_of_the_mean_size": 74.7, "mean_absolute_difference_in_changes_between_members_as_percent_of_their_mean_size": 2.5}}}, {"quantity": "the change of work function, in eV", "methods_and_checks": ["Plane-wave PAW DFT in VASP 6.6.1, at 0 K with no vibrations. rev-vdW-DF2 relaxed the structures, and r²SCAN+rVV10, optB88-vdW and BEEF-vdW are single points on those. These calculations missed our marks against measured monolayers, as their changes of work function are off by 69 to 87%, mostly too negative, and their energies are unchecked. A second, harder search of 55 random layers found a packing over 0.1 eV lower for 3 of them, by up to 0.3 eV (16%). It moved their changes of work function, which depend strongly on the packing, by about 0.14 eV (12%) on average, and by up to 1.6 eV."], "members": [{"member": "O–H* + R–Si(OH)₃ → O–Si(OH)₂R* + H₂O", "rev-vdW-DF2": 2.68, "r²SCAN+rVV10": 2.76, "optB88-vdW": 2.7, "BEEF-vdW": 2.71}, {"member": "O–H* + R–SiMe₂(NMe₂) → O–SiMe₂R* + HNMe₂", "note": "This layer is overcrowded: in rev-vdW-DF2 that of 2.56 per nm², at -1.13 eV a molecule, is lower even per area.", "rev-vdW-DF2": 2.14, "r²SCAN+rVV10": 2.22, "optB88-vdW": 2.16, "BEEF-vdW": 2.18}], "agreement": {"margin": 0.3, "all methods": {"on_each_member's_sign": {"agree": 2, "disagree": 0}, "on_each_pair's_order": {"agree": 1, "disagree": 0}}, "r²SCAN+rVV10 against rev-vdW-DF2": {"on_each_member's_sign": {"agree": 2, "disagree": 0}, "on_each_pair's_order": {"agree": 1, "disagree": 0}, "mean_difference": 0.08, "mean_absolute_difference_as_percent_of_the_mean_size": 3.3, "mean_absolute_difference_in_changes_between_members_as_percent_of_their_mean_size": 0.0}, "optB88-vdW against rev-vdW-DF2": {"on_each_member's_sign": {"agree": 2, "disagree": 0}, "on_each_pair's_order": {"agree": 1, "disagree": 0}, "mean_difference": 0.02, "mean_absolute_difference_as_percent_of_the_mean_size": 0.8, "mean_absolute_difference_in_changes_between_members_as_percent_of_their_mean_size": 0.0}, "BEEF-vdW against rev-vdW-DF2": {"on_each_member's_sign": {"agree": 2, "disagree": 0}, "on_each_pair's_order": {"agree": 1, "disagree": 0}, "mean_difference": 0.035, "mean_absolute_difference_as_percent_of_the_mean_size": 1.5, "mean_absolute_difference_in_changes_between_members_as_percent_of_their_mean_size": 1.9}}}]}